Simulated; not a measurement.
{"formula": "Al2GeO5", "space_group": "P-1", "property": "dielectric response", "method": {"name": "r²SCAN perturbation theory, at 0 K", "program": "dft", "known_error": "In our tests against measurements, in r²SCAN, electronic permittivities of main-group and closed-shell compounds were typically 4% too high (65 crystals), and static ones under 20 were 4% off (85, mostly measured at room temperature)."}, "notes": ["The indices and the reflectance, at normal incidence, hold well below the gap and above the vibrations, and the polarisability is by Clausius and Mossotti's relation. A single permittivity is a mean over directions, and the single index and the reflectance follow from the mean electronic permittivity. The principal indices are listed lowest first, and the birefringence is their spread.", "Tensors have x along a and y in the plane of a and b, and a Born tensor is that of the atom at its site's listed position, with a row for each direction of the field. An element's sites are numbered in the structure's order.", "The listed frequencies are harmonic, at Γ and transverse, with each degenerate set given once. Stability away from Γ wasn't calculated.", "The remaining notes are on the crystal's structure and ground state.", "The gap in r²SCAN is typically 20 to 30% too narrow, by our tests."], "structure": {"cell": {"a": 5.641, "b": 7.262, "c": 8.03, "alpha": 73.91, "beta": 89.86, "gamma": 78.86}, "sites": [["Al", "2i", 0.0446, 0.3177, 0.2971], ["Al", "2i", 0.1409, 0.9025, 0.3898], ["Al", "2i", 0.3392, 0.1078, 0.0885], ["Al", "2i", 0.4484, 0.7083, 0.6974], ["Ge", "2i", 0.2059, 0.7015, 0.066], ["Ge", "2i", 0.309, 0.2944, 0.6679], ["O", "2i", 0.048, 0.2918, 0.0597], ["O", "2i", 0.0583, 0.2833, 0.5475], ["O", "2i", 0.1367, 0.8826, 0.631], ["O", "2i", 0.1639, 0.8989, 0.159], ["O", "2i", 0.2519, 0.5117, 0.7326], ["O", "2i", 0.258, 0.4882, 0.2438], ["O", "2i", 0.3215, 0.1185, 0.3183], ["O", "2i", 0.3732, 0.1029, 0.8625], ["O", "2i", 0.4425, 0.7256, 0.4607], ["O", "2i", 0.4465, 0.7171, 0.9284]], "relaxed_in": "r²SCAN", "starting_structure": "a guess, made by putting other elements into another crystal's structure, and relaxing or resizing it with learned potentials"}, "values": {"static_permittivity": 8.62, "electronic_permittivity": 3.16, "ionic_permittivity": 5.46, "refractive_index": 1.78, "principal_refractive_indices": [1.773, 1.777, 1.783], "birefringence": 0.01, "reflectance_below_the_gap": 0.078, "electronic_polarisability_Å3_per_formula_unit": 7.74, "static_permittivity_tensor": [[8.7, 0.19, 0.19], [0.19, 8.97, -0.24], [0.19, -0.24, 8.19]], "electronic_permittivity_tensor": [[3.16, 0, 0], [0, 3.15, 0.01], [0, 0.01, 3.18]], "born_charges_e": [{"site": "Al1", "mean": 3.04, "tensor": [[2.9, 0.06, 0.23], [-0.14, 2.99, 0.09], [-0.47, 0.09, 3.22]]}, {"site": "Al2", "mean": 3.1, "tensor": [[3.18, -0.01, -0.18], [-0.08, 3.12, 0.01], [-0.25, 0.02, 3.0]]}, {"site": "Al3", "mean": 3.04, "tensor": [[3.18, -0.09, -0.13], [0.02, 3.07, -0.12], [0.04, -0.12, 2.87]]}, {"site": "Al4", "mean": 3.16, "tensor": [[3.24, -0.04, -0.17], [0.16, 3.04, 0.09], [0.49, 0.07, 3.22]]}, {"site": "Ge1", "mean": 3.33, "tensor": [[3.29, 0.13, 0.02], [0.07, 3.35, -0.07], [0.01, 0.07, 3.33]]}, {"site": "Ge2", "mean": 3.34, "tensor": [[3.27, -0.11, 0.11], [-0.06, 3.29, 0.06], [0.11, -0.06, 3.44]]}, {"site": "O1", "mean": -1.83, "tensor": [[-2.02, 0.18, -0.44], [0.18, -1.55, -0.21], [-0.28, -0.18, -1.92]]}, {"site": "O2", "mean": -1.84, "tensor": [[-2.03, -0.4, -0.27], [-0.33, -1.48, -0.1], [-0.15, -0.16, -2.02]]}, {"site": "O3", "mean": -2.03, "tensor": [[-2.08, 0.23, -0.01], [0.32, -2.09, 0.14], [0.04, 0.04, -1.92]]}, {"site": "O4", "mean": -1.87, "tensor": [[-1.55, -0.21, 0.11], [-0.27, -2.24, -0.39], [0.08, -0.34, -1.84]]}, {"site": "O5", "mean": -1.9, "tensor": [[-1.81, 0.01, -0.01], [0.05, -2.54, -0.08], [-0.01, -0.07, -1.34]]}, {"site": "O6", "mean": -1.9, "tensor": [[-1.82, -0.01, 0], [-0.04, -2.11, 0.58], [0.01, 0.56, -1.77]]}, {"site": "O7", "mean": -2.03, "tensor": [[-2.09, -0.21, 0.1], [-0.28, -2.17, -0.06], [0.15, 0.02, -1.82]]}, {"site": "O8", "mean": -1.89, "tensor": [[-1.56, 0.24, -0.06], [0.27, -1.73, 0.42], [-0.15, 0.36, -2.37]]}, {"site": "O9", "mean": -1.86, "tensor": [[-2.05, 0.42, 0.26], [0.32, -1.42, -0.06], [0.12, -0.13, -2.11]]}, {"site": "O10", "mean": -1.85, "tensor": [[-2.05, -0.2, 0.45], [-0.19, -1.54, -0.28], [0.27, -0.17, -1.97]]}], "infrared_active_frequencies_cm-1": [184, 203, 220, 224, 251, 268, 276, 296, 304, 313, 326, 337, 341, 358, 375, 388, 389, 413, 429, 445, 452, 466, 473, 487, 495, 506, 515, 533, 545, 559, 570, 591, 596, 602, 639, 651, 669, 753, 771, 793, 806, 820, 840, 862, 881], "permittivity_that_each_adds": [0.01, 0.06, 0.11, 0.14, 0.01, 0.04, 0.06, 0.05, 0.19, 0.15, 0.03, 0.13, 0.08, 0.1, 0.24, 0.13, 0.29, 0.13, 0.13, 0.15, 0.14, 0.73, 0.11, 0.06, 0.0, 0.06, 0.21, 0.1, 0.5, 0.16, 0.26, 0.35, 0.07, 0.02, 0.11, 0.05, 0.03, 0.06, 0.02, 0.12, 0.01, 0.03, 0.01, 0.04, 0.01], "other_optical_frequencies_cm-1": [137, 162, 186, 197, 207, 239, 243, 249, 264, 278, 287, 303, 322, 329, 342, 357, 363, 374, 393, 413, 418, 432, 457, 469, 472, 477, 481, 509, 530, 537, 550, 560, 576, 583, 609, 613, 621, 650, 665, 686, 778, 782, 793, 796, 812, 850, 863, 874], "highest_polar_longitudinal_frequency_cm-1": 936}, "ground_state": {"method": "r²SCAN", "program": "dft", "energy_above_hull_meV_per_atom": 0, "magnetic_order": "none"}, "notes_on_the_results": {"notes": ["Of the 5.46 that the ions add to the mean permittivity, 0.73 comes from the vibration at 466 cm⁻¹ (kinetic energy 49% O and 49% Al) and 0.50 from that at 545 cm⁻¹ (80% O and 19% Al). The lowest vibration that adds 0.1 or more is at 220 cm⁻¹ (67% Ge and 25% O), and adds 0.11. The polar vibrations' mean frequency, weighted by what each adds and taken over inverse squares, is 415 cm⁻¹. That leaves out those under 220 cm⁻¹, which together add only 0.07.", "The lowest optical vibration's kinetic energy is 50% Ge, 32% O and 18% Al, and the highest one's 89% O.", "The structure's symmetry forbids piezoelectricity."]}, "run_times": {"this_property": ["r²SCAN DFPT Γ-point phonons, permittivity and Born charges with their ground state (32 atoms, 36 k-points, further k-points of its own for the field's response): 1.8 min on 16 vCPUs (AMD EPYC)."]}}